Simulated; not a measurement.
{"formula": "Y4N2Te3", "space_group": "P2_1/c", "property": "effective masses", "method": {"name": "r²SCAN+rVV10 without spin–orbit coupling or phonons, as the bare bands' conductivity masses, averaged over each edge's carriers at 300 K", "program": "The DFT code and BoltzTraP2 26.3.1", "known_error": "In our tests against HSE06 with spin–orbit coupling, r²SCAN's mean masses were 8% off for the electrons of 12 semiconductors and 13% off for the holes of nine, which were mostly too light."}, "notes": ["A carrier's mass is the harmonic mean over directions.", "The distance to the next band is the least at one k-point, among the states within 0.1 eV of the edge.", "Spin–orbit coupling on its heavy atoms can change the masses markedly.", "Coordinates of k are in the reciprocal axes of the conventional cell.", "The remaining notes are on the crystal's structure and ground state.", "The gap in r²SCAN+rVV10 is typically 20 to 30% too narrow, by our tests."], "values": {"electron_mass_mₑ": 1.8, "electron_masses_by_direction_mₑ": {"at 16° from [10−1]": 1.3, "along b": 1.6, "at 20° from [101]": 3.6}, "electron_density_of_states_mass_mₑ": 2.4, "effective_density_of_conduction_states_at_300_K_per_cm3": 9.4e+19, "conduction_bottom_at": "near k = (0.44, 0.01, −0.21)", "distance_to_the_next_conduction_band_eV": 0.0, "hole_mass_mₑ": 0.52, "hole_masses_by_direction_mₑ": {"along b": 0.21, "at 9° from the normal to the ab plane": 1.4, "at 9° from a": 3.5}, "hole_density_of_states_mass_mₑ": 0.99, "effective_density_of_valence_states_at_300_K_per_cm3": 2.5e+19, "valence_top_at": "Γ", "distance_to_the_next_valence_band_eV": 0.15}, "structure": {"cell": {"a": 7.21, "b": 11.697, "c": 13.016, "beta": 122.13}, "sites": [["Y", "4e", 0.0608, 0.1586, 0.3876], ["Y", "4e", 0.1348, 0.105, 0.1653], ["Y", "4e", 0.2263, 0.6389, 0.8595], ["Y", "4e", 0.2952, 0.0834, 0.814], ["N", "4e", 0.0195, 0.0122, 0.2698], ["N", "4e", 0.0853, 0.2392, 0.7457], ["Te", "4e", 0.2218, 0.6519, 0.6018], ["Te", "4e", 0.3539, 0.5182, 0.103], ["Te", "4e", 0.4445, 0.1632, 0.0716]], "relaxed_in": "r²SCAN+rVV10", "starting_structure": "a guess, made by putting other elements into another crystal's structure, and relaxing or resizing it with learned potentials"}, "ground_state": {"method": "r²SCAN+rVV10", "program": "dft", "energy_above_hull_meV_per_atom": 1, "magnetic_order": "none"}, "run_times": {"this_property": ["r²SCAN+rVV10 single point with band energies, 7 runs (36 atoms, 12 k-points): from 9 s (bands at 1 k-point) to 2.0 min (bands at 320 k-points) on 16 vCPUs, summing to 9.3 min.", "BoltzTraP2, band interpolation and Boltzmann transport (36 atoms, 8 bands, 661 irreducible k-points): 10 s on 4 vCPUs (AMD EPYC).", "Together these used 2.5 vCPU-hours."]}}